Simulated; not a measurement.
{"property": "nucleation of a metal on a surface: a small cluster, flat against heaped", "metal": "Re", "atoms": 4, "substrate": "bare MgO(100)", "series": ["Re clusters on bare MgO(100), by the number of atoms", "Clusters of 4 atoms on bare MgO(100), by the metal", "Clusters of 4 Re atoms, by the substrate"], "slab": "The slab was cut from the bulk crystal, with 3 planes, of which the lowest is held. Its back is bare and relaxed. Its cell has 96 atoms.", "method": "Plane-wave PAW DFT, with a dipole correction, a 2×2 k-mesh shifted off Γ and 0.03 eV of Gaussian smearing, from which the energies are extrapolated to none. r²SCAN+rVV10 (cutoff 570 eV) chose the structures. PBEsol (510 eV) and rev-vdW-DF2 (510 eV) relaxed those again wherever they give a value, with no wider search. All are on r²SCAN+rVV10's lattice. HSE06+D3(BJ) (510 eV) gives single points on r²SCAN+rVV10's structures. In the DFT code each final energy had a search for lower electronic states with collinear spins, which doesn't try every magnetic order. There is no spin–orbit, zero-point or thermal term, and no vibrations were calculated. The free atom is in each method's lowest state, which needn't be the real atom's.", "search": "The learned potentials PET-MAD-S v1.6.0 and PET-OMat-S v1.0.0 (with D3) and a third one relaxed 490 random, grown and altered starts, and any that split or came within 4.3 Å of its periodic image was dropped. r²SCAN+rVV10 at 450 eV on a 1×1 k-mesh shifted off Γ began to relax 21 of their low structures, and went on with 9, of which 4 had the full settings. A potential also chose some of the relaxations' steps, but every structure here ends on DFT's own forces (at most 0.06 eV/Å, or 0.08 in the other relaxed methods).", "definitions": "A cluster is heaped if an atom sits on top of others, or stands over 1.2 Å above one and clearly further from the slab, so an upright one counts. Any other is called flat, and can be tilted, puckered or even three-dimensional. Either may be a saddle. One under which a bond of the slab has parted counts apart, as reacted. Reactions, alloying and defects weren't searched for. But for their difference, the energies are of the lower of flat and heaped, and a positive binding is a gain.", "known_errors": "This method missed our own marks against measurements. In r²SCAN+rVV10, dimers' binding on metals had a median error of 47% (0.09 eV; always guessing the measured median gives 34%), too strong in 6 of 14, with the right sign in 10 of 11 changes over 0.1 eV. Lone atoms' binding, nearly all on metals, had a median error of 26% (0.53 eV; always guessing the measured median gives 15%), too strong in 21 of 26, with the right sign in 48 of 62 changes over 0.1 eV. Whether the flat cluster of six is the lower gave the observed wetting in 50 of 59 pairs, and wrongly said 'wets' in 9 and 'does not wet' in 0, while guessing that metals alone are wetted gets 50. No nitride, silica or passivated face was among these. A search of twice the effort from another seed, on 25 random pairs of this sort, ended over 0.1 eV lower for 8 of 129 structures and as much higher for 1 (by at most 1.2 eV, or 11% of that one's binding against free atoms). It found 6 forms that the first hadn't, and missed 3. With a denser mesh (and a metal one layer thicker) or a wider sheet, the binding per atom of 12 clusters of four against free atoms moved by at most 0.09 eV (2%). Heaped less flat moved by at most 0.11 eV (10% of its mean size), but for one case whose new search missed the lowest heap, by 2.0 eV.", "doubts": ["Some of these results are doubtful; see the notes after them."], "energies_eV": {"heaped less flat, for the whole cluster (positive if flat is lower)": {"r²SCAN+rVV10": 0.86, "PBEsol": 0.62, "rev-vdW-DF2": 0.47, "HSE06+D3(BJ)": 0.83}, "binding per atom, against lone adatoms": {"r²SCAN+rVV10": 2.95, "PBEsol": 3.58, "rev-vdW-DF2": 3.31, "HSE06+D3(BJ)": 2.54}, "binding of the last atom, against a lone adatom": {"r²SCAN+rVV10": 4.91, "PBEsol": 5.69, "rev-vdW-DF2": 5.16}, "energy per atom over the bulk metal": {"r²SCAN+rVV10": 3.87, "PBEsol": 3.96, "rev-vdW-DF2": 3.82}, "binding per atom, against free atoms": {"r²SCAN+rVV10": 4.09, "PBEsol": 4.82, "rev-vdW-DF2": 4.26, "HSE06+D3(BJ)": 3.59}, "binding against two clusters, of 2 and 2 atoms": {"r²SCAN+rVV10": 5.05, "PBEsol": 5.61, "rev-vdW-DF2": 5.12, "HSE06+D3(BJ)": 4.08}}, "agreement_on_the_sign": {"heaped less flat, for the whole cluster (positive if flat is lower)": "all 4 methods agree", "binding per atom, against lone adatoms": "all 4 methods agree"}, "structures_in_r²SCAN+rVV10": {"surface_cell_ang": [[11.87, 0.0], [0.0, 11.87]], "flat": {"shape": "planar", "raised_atoms": 0, "distances_between_neighbours_ang": [2.29, 2.29, 2.31, 2.31, 3.21, 3.28], "each_atom's_nearest_in_the_slab_ang": ["O 2.15", "O 2.12", "O 2.15", "O 2.13"], "heights_over_the_clean_slab's_highest_atom_but_H_ang": [2.1, 2.1, 2.1, 2.05], "largest_move_of_a_slab_atom_but_H_ang": 0.15, "bader_charge_e": -0.52, "atoms'_Hirshfeld_moments_muB": [1.2, -0.8, 1.2, -0.2], "moment_of_the_cell_muB": 2.0, "highest_filled_and_lowest_empty_level_on_the_mesh_from_the_vacuum_eV": [-4.34, -3.8], "binding_within_the_cluster_lifted_off_and_frozen_eV": 11.62, "binding_of_that_frozen_cluster_to_the_slab_eV": 4.74, "distance_to_its_periodic_image_ang": 9.6, "atoms_from_its_middle_ang": ["Re -1.13 1.14 0.01", "Re 1.16 1.16 0.01", "Re 1.14 -1.13 0.01", "Re -1.17 -1.17 -0.04"], "nearest_slab_atoms_ang": ["O 1.57 1.57 -2.02", "O -1.49 -1.50 -2.11", "O -1.49 1.54 -2.07", "O 1.55 -1.50 -2.07", "Mg 0.01 0.01 -2.24", "Mg -3.05 0.01 -2.04", "Mg 0.02 -3.05 -2.04", "Mg 0.02 3.10 -2.02", "Mg 3.10 0.02 -2.02", "Mg -2.99 -2.99 -2.05", "Mg -2.98 3.04 -2.09", "Mg 3.04 -2.98 -2.09"]}, "heaped": {"shape": "three-dimensional", "raised_atoms": 1, "distances_between_neighbours_ang": [2.27, 2.27, 2.3, 2.3, 2.83, 3.08], "each_atom's_nearest_in_the_slab_ang": ["O 2.25", "O 2.04", "Mg 4.00", "O 2.26"], "heights_over_the_clean_slab's_highest_atom_but_H_ang": [2.23, 2.01, 3.93, 2.24], "largest_move_of_a_slab_atom_but_H_ang": 0.22, "bader_charge_e": -0.37, "atoms'_Hirshfeld_moments_muB": [0.9, 0.7, -0.8, 0.9], "moment_of_the_cell_muB": 2.0, "highest_filled_and_lowest_empty_level_on_the_mesh_from_the_vacuum_eV": [-3.6, -3.12], "binding_within_the_cluster_lifted_off_and_frozen_eV": 12.03, "binding_of_that_frozen_cluster_to_the_slab_eV": 3.48, "distance_to_its_periodic_image_ang": 9.6, "atoms_from_its_middle_ang": ["Re -1.20 0.80 -0.37", "Re 1.05 1.05 -0.59", "Re -0.66 -0.65 1.33", "Re 0.80 -1.20 -0.36"], "nearest_slab_atoms_ang": ["O 1.32 1.32 -2.59", "O -1.87 1.13 -2.50", "O 1.13 -1.87 -2.50", "Mg -0.45 -0.45 -2.66", "Mg -0.31 2.76 -2.54", "Mg 2.76 -0.32 -2.54", "Mg 2.76 2.75 -2.68", "Mg -3.35 -0.38 -2.62", "Mg -0.37 -3.35 -2.62"]}}, "states_in_HSE06+D3(BJ)": {"flat": {"moment_of_the_cell_muB": 2.0, "highest_filled_and_lowest_empty_level_on_the_mesh_from_the_vacuum_eV": [-4.39, -3.51]}, "heaped": {"moment_of_the_cell_muB": 2.0, "highest_filled_and_lowest_empty_level_on_the_mesh_from_the_vacuum_eV": [-3.75, -2.77]}, "clean slab": {"band_edges_from_the_vacuum_on_a_2x2_mesh_through_Gamma_eV": [-6.11, -1.22]}, "D3's_part_of_heaped_less_flat_which_can_jump_with_coordination_eV": 0.2}, "lone_adatom": {"binding_against_the_free_atom_eV": {"r²SCAN+rVV10": 1.14, "PBEsol": 1.24, "rev-vdW-DF2": 0.95, "HSE06+D3(BJ)": 1.05}, "in_r²SCAN+rVV10": {"each_atom's_nearest_in_the_slab_ang": ["O 1.89"], "heights_over_the_clean_slab's_highest_atom_but_H_ang": [1.95], "largest_move_of_a_slab_atom_but_H_ang": 0.13, "bader_charge_e": -0.27, "atoms'_Hirshfeld_moments_muB": [2.8], "moment_of_the_cell_muB": 3.0, "highest_filled_and_lowest_empty_level_on_the_mesh_from_the_vacuum_eV": [-3.55, -2.33]}}, "free_atom's_unpaired_electrons": {"r²SCAN+rVV10": 5.0, "PBEsol": 5.0, "rev-vdW-DF2": 5.0, "HSE06+D3(BJ)": 5.0}, "bulk_metal_cohesive_energy_eV": {"r²SCAN+rVV10": 7.96, "PBEsol": 8.79, "rev-vdW-DF2": 8.08}, "clean_slab_in_r²SCAN+rVV10": {"band_edges_from_the_vacuum_on_a_2x2_mesh_through_Gamma_eV": [-5.46, -1.36]}, "other_runs": "Those of the lone adatom, the clean slab and the other references are in this pair's record of two atoms, and each smaller cluster's in its own.", "notes_on_the_results": {"doubts": ["The program questioned the state or energy of the flat cluster of 3 in r²SCAN+rVV10 (reoriented_spins), the flat cluster in HSE06+D3(BJ) (dispersion_reference_change, unconfirmed_state) and the heaped cluster in HSE06+D3(BJ) (dispersion_reference_change)."]}, "run_times": ["relaxations with a learned potential, and not DFT, 5 runs (100 atoms): 1 to 31 s each on one shared H100.", "search for a cluster's structures on the learned potential PET-MAD-S v1.6.0 (100 atoms): 460 s on 8 vCPUs (Intel Xeon).", "search for a cluster's structures on the learned potential PET-OMat-S v1.0.0 (100 atoms): 693 s on 8 vCPUs (Intel Xeon).", "r²SCAN+rVV10 points of a first look at a cluster, in the DFT code, 15 runs (100 atoms): 17 to 26 s each on one H100.", "r²SCAN+rVV10 points of a first look at a cluster (first steps chosen on PET-MAD-S v1.6.0, corrected to them), in the DFT code, 3 runs (100 atoms): 29 to 32 s each on one H100.", "r²SCAN+rVV10 points of a first look at a cluster (first steps chosen on PET-OMat-S v1.0.0, corrected to them), in the DFT code, 3 runs (100 atoms): 25 to 28 s each on one H100.", "r²SCAN+rVV10 points that relax a cluster (first steps chosen on PET-MAD-S v1.6.0, corrected to them), in the DFT code, 2 runs (100 atoms): 40 to 123 s each on one H100.", "r²SCAN+rVV10 points that relax a cluster (first steps chosen on PET-OMat-S v1.0.0, corrected to them), in the DFT code, 3 runs (100 atoms): 24 to 58 s each on one H100.", "r²SCAN+rVV10 points that relax a cluster, in the DFT code, 4 runs (100 atoms): 9 to 30 s each on one H100.", "r²SCAN+rVV10 points that relax a cluster, with the search for lower states (first steps chosen on PET-MAD-S v1.6.0, corrected to them), in the DFT code (100 atoms): 64 s on one H100.", "r²SCAN+rVV10 points that relax a cluster, with the search for lower states (first steps chosen on PET-OMat-S v1.0.0, corrected to them), in the DFT code (100 atoms): 74 s on one H100.", "r²SCAN+rVV10 points that relax a cluster, with the search for lower states, in the DFT code, 2 runs (100 atoms): 40 to 51 s each on one H100.", "PBEsol points that relax a cluster, with the search for lower states (first steps chosen on PET-MAD-S v1.6.0, corrected to them), in the DFT code (100 atoms): 52 s on one H100.", "rev-vdW-DF2 points that relax a cluster, with the search for lower states (first steps chosen on PET-MAD-S v1.6.0, corrected to them), in the DFT code (100 atoms): 61 s on one H100.", "HSE06+D3(BJ) single point of a cluster on its slab, with the search for lower states, in the DFT code, 2 runs (100 atoms): 134 to 197 s each on one H100.", "r²SCAN+rVV10 single points of a cluster lifted off its slab, with the search for lower states, in the DFT code, 2 runs (4 atoms): 18 to 22 s each on one H100.", "PBEsol points that relax a cluster, with the search for lower states, in the DFT code (100 atoms): 33 s on one H100.", "rev-vdW-DF2 points that relax a cluster, with the search for lower states, in the DFT code (100 atoms): 38 s on one H100."]}